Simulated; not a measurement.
{"series": "Pairs of O on a site of N with a defect on a site of Si in β-Si3N4, at the charge -2", "what_changes": "the partner", "about": "These values are gathered from the members' own records, and the series may have further members that aren't given here. A pair of members is compared in the methods that have both. The methods disagree on it if two put it in opposite orders, each by more than any stated margin, and it's otherwise too close to tell if one is within that margin. Signs are counted likewise. A percentage is null where the mean size is within the margin. Agreement between methods doesn't show that they're right.", "quantities": [{"quantity": "the relaxation volume with the Fermi level tied to the valence band's edge, in Å³", "methods_and_checks": ["Plane-wave PAW DFT, from supercells' stresses, with each method on its own lattice. Against measurements, and as a share of their mean size, HSE06 missed the volumes of 12 dopants in Si, Ge, GaAs and diamond by 20% on average, the pressure shifts of 16 levels in Si, Ge, GaAs and InP by 19%, and the traceless dipoles of 6 defects in Si and diamond by 26%, with every clear sign right. Most of those levels' shifts are largely the band's own. No other host was checked, and so no oxide or nitride."], "members": [{"member": "B on a site of Si", "note": "In the search this pair lay above its separated parts at every Fermi level, so it isn't bound, and would last only while they can't move.", "HSE06": -4.9, "DD-r²SCAN": -4.8, "r²SCAN": -4.5}, {"member": "P on a site of Si", "HSE06": 5.3, "DD-r²SCAN": 5.2, "r²SCAN": 5.5}], "agreement": {"margin": 0.7, "all methods": {"on_each_member's_sign": {"agree": 2, "disagree": 0}, "on_each_pair's_order": {"agree": 1, "disagree": 0}}, "DD-r²SCAN against HSE06": {"on_each_member's_sign": {"agree": 2, "disagree": 0}, "on_each_pair's_order": {"agree": 1, "disagree": 0}, "mean_difference": 0.0, "mean_absolute_difference_as_percent_of_the_mean_size": 2.0, "mean_absolute_difference_in_changes_between_members_as_percent_of_their_mean_size": 2.0}, "r²SCAN against HSE06": {"on_each_member's_sign": {"agree": 2, "disagree": 0}, "on_each_pair's_order": {"agree": 1, "disagree": 0}, "mean_difference": 0.3, "mean_absolute_difference_as_percent_of_the_mean_size": 5.9, "mean_absolute_difference_in_changes_between_members_as_percent_of_their_mean_size": 2.0}}}]}